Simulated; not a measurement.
{"property": "nucleation of a metal on a surface: a small cluster, flat against heaped", "metal": "In", "atoms": 5, "substrate": "monolayer MoS₂", "series": ["In clusters on monolayer MoS₂, by the number of atoms", "Clusters of 5 atoms on monolayer MoS₂, by the metal", "Clusters of 5 In atoms, by the substrate"], "slab": "It's one free-standing layer. Its cell has 48 atoms.", "method": "Plane-wave PAW DFT in our DFT code, with a dipole correction, a 2×2 k-mesh and 0.03 eV of Gaussian smearing, from which the energies are extrapolated to none. r²SCAN+rVV10 (cutoff 450 eV) chose the structures. PBEsol (420 eV) and rev-vdW-DF2 (420 eV) relaxed those again wherever they give a value, with no wider search. Each of these has its own lattice constant. In our DFT code each final energy had a search for lower electronic states with collinear spins, which doesn't try every magnetic order. There is no spin–orbit, zero-point or thermal term, and no vibrations were calculated. The free atom is in each method's lowest state, which needn't be the real atom's.", "search": "The learned potentials PET-MAD-S v1.6.0 and PET-OMat-S v1.0.0 (with D3) and a third one relaxed 470 random, grown and altered starts, and any that split or came within 4.3 Å of its periodic image was dropped. r²SCAN+rVV10 at 450 eV on a 1×1 k-mesh shifted off Γ began to relax 22 of their low structures, and went on with 8, of which 4 had the full settings. A potential also chose some of the relaxations' steps, but every structure here ends on DFT's own forces (at most 0.06 eV/Å, or 0.08 in the other relaxed methods).", "definitions": "A cluster is heaped if an atom sits on top of others, or stands over 1.2 Å above one and clearly further from the slab, so an upright one counts. Any other is called flat, and can be tilted, puckered or even three-dimensional. Either may be a saddle. One under which a bond of the slab has parted counts apart, as reacted. Reactions, alloying and defects weren't searched for. But for their difference, the energies are of the lower of flat and heaped, and a positive binding is a gain.", "known_errors": "This method missed our own marks against measurements. In r²SCAN+rVV10, dimers' binding on metals had a median error of 47% (0.09 eV; always guessing the measured median gives 34%), too strong in 6 of 14, with the right sign in 10 of 11 changes over 0.1 eV. Lone atoms' binding, nearly all on metals, had a median error of 26% (0.53 eV; always guessing the measured median gives 15%), too strong in 21 of 26, with the right sign in 48 of 62 changes over 0.1 eV. Whether the flat cluster of six is the lower gave the observed wetting in 50 of 59 pairs, and wrongly said 'wets' in 9 and 'does not wet' in 0, while guessing that metals alone are wetted gets 50. No nitride, silica or passivated face was among these. A search of twice the effort from another seed, on 25 random pairs of this sort, ended over 0.1 eV lower for 8 of 129 structures and as much higher for 1 (by at most 1.2 eV, or 11% of that one's binding against free atoms). It found 6 forms that the first hadn't, and missed 3. With a denser mesh (and a metal one layer thicker) or a wider sheet, the binding per atom of 12 clusters of four against free atoms moved by at most 0.09 eV (2%). Heaped less flat moved by at most 0.11 eV (10% of its mean size), but for one case whose new search missed the lowest heap, by 2.0 eV.", "doubts": ["Some of these results are doubtful; see the notes after them."], "energies_eV": {"heaped less flat, for the whole cluster (positive if flat is lower)": {"r²SCAN+rVV10": 0.2, "PBEsol": 0.07, "rev-vdW-DF2": 0.2}, "binding per atom, against lone adatoms": {"r²SCAN+rVV10": 0.48, "PBEsol": 0.56, "rev-vdW-DF2": 0.45}, "binding of the last atom, against a lone adatom": {"r²SCAN+rVV10": 0.57, "PBEsol": 0.62, "rev-vdW-DF2": 0.5}, "binding per atom, against free atoms": {"r²SCAN+rVV10": 1.82, "PBEsol": 1.85, "rev-vdW-DF2": 1.74}, "binding against two clusters, of 3 and 2 atoms": {"r²SCAN+rVV10": 1.46, "PBEsol": 1.48, "rev-vdW-DF2": 1.3}}, "agreement_on_the_sign": {"heaped less flat, for the whole cluster (positive if flat is lower)": "all 3 methods agree", "binding per atom, against lone adatoms": "all 3 methods agree"}, "structures_in_r²SCAN+rVV10": {"surface_cell_ang": [[12.69, 0.0], [6.34, 10.99]], "flat": {"shape": "planar", "raised_atoms": 0, "distances_between_neighbours_ang": [2.96, 2.97, 2.98, 3.03, 3.08], "each_atom's_nearest_in_the_slab_ang": ["S 2.79", "S 2.81", "S 2.79", "S 2.93, S 3.01", "S 2.88"], "heights_over_the_clean_slab's_highest_atom_but_H_ang": [2.72, 2.8, 2.68, 2.51, 2.68], "largest_move_of_a_slab_atom_but_H_ang": 0.06, "bader_charge_e": 1.14, "atoms'_Hirshfeld_moments_muB": [0.1, 0.0, 0.0, 0.1, 0.1], "moment_of_the_cell_muB": 1.0, "highest_filled_and_lowest_empty_level_on_the_mesh_from_the_vacuum_eV": [-3.71, -3.63], "binding_within_the_cluster_lifted_off_and_frozen_eV": 6.63, "binding_of_that_frozen_cluster_to_the_slab_eV": 2.47, "distance_to_its_periodic_image_ang": 6.7, "atoms_from_its_middle_ang": ["In -0.21 1.19 0.05", "In 2.71 0.60 0.12", "In 1.76 -2.28 0.00", "In -3.13 2.12 -0.17", "In -1.13 -1.62 0.00"], "nearest_slab_atoms_ang": ["S 1.09 -2.06 -2.69", "S -0.48 0.67 -2.68", "S 2.66 0.66 -2.69", "S -2.06 -2.06 -2.69", "S -3.65 0.67 -2.66", "S -2.06 3.40 -2.67"]}, "heaped": {"shape": "three-dimensional", "raised_atoms": 1, "distances_between_neighbours_ang": [2.86, 2.98, 2.99, 3.01, 3.14, 3.29, 3.47, 3.59], "each_atom's_nearest_in_the_slab_ang": ["S 2.84", "S 4.97", "S 2.80, S 3.21", "S 3.06, S 3.49", "S 2.80"], "heights_over_the_clean_slab's_highest_atom_but_H_ang": [2.78, 4.78, 2.53, 2.8, 2.64], "largest_move_of_a_slab_atom_but_H_ang": 0.04, "bader_charge_e": 0.88, "atoms'_Hirshfeld_moments_muB": [0.0, 0.2, 0.1, 0.1, 0.1], "moment_of_the_cell_muB": 1.0, "highest_filled_and_lowest_empty_level_on_the_mesh_from_the_vacuum_eV": [-4.12, -3.88], "binding_within_the_cluster_lifted_off_and_frozen_eV": 6.92, "binding_of_that_frozen_cluster_to_the_slab_eV": 1.97, "distance_to_its_periodic_image_ang": 8.1, "atoms_from_its_middle_ang": ["In 1.61 1.48 -0.33", "In 0.25 -0.51 1.68", "In 1.45 -1.80 -0.58", "In -1.93 -1.05 -0.31", "In -1.37 1.87 -0.47"], "nearest_slab_atoms_ang": ["S 0.27 -1.80 -3.12", "S -1.30 0.93 -3.11", "S 1.83 0.92 -3.11", "S -2.88 -1.80 -3.11", "S 3.43 -1.81 -3.10"]}}, "lone_adatom": {"binding_against_the_free_atom_eV": {"r²SCAN+rVV10": 1.34, "PBEsol": 1.3, "rev-vdW-DF2": 1.29}, "in_r²SCAN+rVV10": {"each_atom's_nearest_in_the_slab_ang": ["S 2.85, S 2.85, S 2.93"], "heights_over_the_clean_slab's_highest_atom_but_H_ang": [2.2], "largest_move_of_a_slab_atom_but_H_ang": 0.09, "bader_charge_e": 0.7, "atoms'_Hirshfeld_moments_muB": [0.1], "moment_of_the_cell_muB": 1.0, "highest_filled_and_lowest_empty_level_on_the_mesh_from_the_vacuum_eV": [-3.69, -3.57]}}, "free_atom's_unpaired_electrons": {"r²SCAN+rVV10": 1.0, "PBEsol": 1.0, "rev-vdW-DF2": 1.0, "HSE06+D3(BJ)": 1.0, "r²SCAN+rVV10 in VASP": 1.0}, "clean_slab_in_r²SCAN+rVV10": {"band_edges_from_the_vacuum_on_a_3x3_mesh_through_Gamma_eV": [-6.16, -4.39]}, "other_runs": "Those of the lone adatom, the clean slab and the other references are in this pair's record of two atoms, and each smaller cluster's in its own.", "notes_on_the_results": {"doubts": ["With 4 and 5 In a learned potential gave a lower structure that came too near its periodic image, such as an endless chain, so a larger cell may hold a lower and longer shape.", "The program questioned the state or energy of the lone adatom in HSE06+D3(BJ) (dispersion_reference_change), the heaped cluster of 4 in HSE06+D3(BJ) (dispersion_reference_change) and the flat cluster in r²SCAN+rVV10 (unconfirmed_state)."]}, "run_times": ["relaxations with a learned potential, and not DFT, 5 runs (53 atoms): 1 to 17 s each on one shared H100.", "search for a cluster's structures on the learned potential PET-MAD-S v1.6.0 (53 atoms): 150 s on 8 vCPUs (AMD EPYC).", "search for a cluster's structures on the learned potential PET-OMat-S v1.0.0 (53 atoms): 191 s on 8 vCPUs (AMD EPYC).", "r²SCAN+rVV10 points of a first look at a cluster, in our DFT code, 8 runs (53 atoms): 72 to 229 s each on 8 vCPUs (AMD EPYC, AMD EPYC 9755, Intel Xeon).", "r²SCAN+rVV10 points of a first look at a cluster (first steps chosen on PET-MAD-S v1.6.0, corrected to them), in our DFT code, 8 runs (53 atoms): 81 to 171 s each on 8 vCPUs (AMD EPYC, Intel Xeon).", "r²SCAN+rVV10 points of a first look at a cluster (first steps chosen on PET-OMat-S v1.0.0, corrected to them), in our DFT code, 6 runs (53 atoms): 119 to 212 s each on 8 vCPUs (AMD EPYC, AMD EPYC 9755, Intel Xeon).", "r²SCAN+rVV10 points that relax a cluster, in our DFT code, 6 runs (53 atoms): 85 to 762 s each on 8 vCPUs (AMD EPYC, AMD EPYC 9755, Intel Xeon).", "r²SCAN+rVV10 points that relax a cluster (first steps chosen on PET-OMat-S v1.0.0, corrected to them), in our DFT code (53 atoms): 145 s on 8 vCPUs (AMD EPYC 9755).", "r²SCAN+rVV10 points that relax a cluster (first steps chosen on PET-MAD-S v1.6.0, corrected to them), in our DFT code (53 atoms): 383 s on 8 vCPUs (AMD EPYC).", "r²SCAN+rVV10 points that relax a cluster, with the search for lower states, in our DFT code, 3 runs (53 atoms): 195 to 656 s each on 16 vCPUs (AMD EPYC, AMD EPYC 9755, Intel Xeon).", "r²SCAN+rVV10 points that relax a cluster, with the search for lower states (first steps chosen on PET-MAD-S v1.6.0, corrected to them), in our DFT code (53 atoms): 874 s on 16 vCPUs (Intel Xeon).", "PBEsol points that relax a cluster, with the search for lower states, in our DFT code (53 atoms): 251 s on 16 vCPUs (Intel Xeon).", "rev-vdW-DF2 points that relax a cluster, with the search for lower states, in our DFT code (53 atoms): 190 s on 16 vCPUs (AMD EPYC).", "r²SCAN+rVV10 single points of a cluster lifted off its slab, with the search for lower states, in our DFT code, 2 runs (5 atoms): 121 to 573 s each on 8 vCPUs (Intel Xeon).", "PBEsol points that relax a cluster, with the search for lower states (first steps chosen on PET-MAD-S v1.6.0, corrected to them), in our DFT code (53 atoms): 225 s on 16 vCPUs (AMD EPYC).", "rev-vdW-DF2 points that relax a cluster, with the search for lower states (first steps chosen on PET-MAD-S v1.6.0, corrected to them), in our DFT code (53 atoms): 169 s on 16 vCPUs (AMD EPYC)."]}